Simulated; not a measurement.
{"material": "P-3m1 TiTe₂(0001) on F-43m ZnS(111)A", "family": "metals on semiconductors and insulators", "design": {"substrate": "ZnS", "film": "TiTe2", "fit": 1}, "method": "One abrupt interface between two stoichiometric slabs in vacuum, at 0 K, with the film strained to the substrate. Indices are on the axes of each space group's standard setting. Each crystal was relaxed beforehand in r²SCAN+rVV10 in VASP. The learned potential PET-MAD ranked its faces and endings, and with D3 chose the arrangement, and but for magnetic metals and some other magnets set the film's thinning and inner displacements and each slab's far face, which DFT holds as they are. r²SCAN+rVV10 in our DFT code (PAW, 480 eV, dipole correction) relaxed up to 6 Å on each side of the interface, and the same atoms of each slab alone, for up to three pairs of endings. The values are those of the pair with the highest work of separation less the cost of its two cuts, which is the potential's less what the bare slabs gain in DFT. Band edges are those of the unstrained bulk crystals in HSE06, plus any spin–orbit shift from r²SCAN in VASP, lined up by the atoms' potentials in each slab's middle, and followed to the interface along any field there.", "check_against_measurements": {"summary": "The barriers were compared with published measurements on 249 pairs, whatever face was measured and with a pair's two barriers related by its measured gap, and were 0.45 eV off for electrons and 0.53 for holes (root mean square), with the largest misses on wide gaps. Their differences between two substrates under one metal beat predicting none, though for electrons only narrowly without the gaps of over 5 eV, but those between two metals on one substrate didn't: they were 0.44 eV off against 0.38, though 70% of those measured at 0.2 eV or more had the right sign. The works were compared with those of 62 pairs, mostly from liquid drops on ceramics or glass and then raised by 28% (the median by which the solid metals' calculated surface energies exceed their liquids' measured surface tensions), and were 0.76 J/m² too high on average, most of all on nitrides, SiC and diamond, and their differences were worse than predicting none (1.04 against 0.54 J/m²). The dipole is unchecked. Where two metals' barriers were calculated to differ by 0.65 eV or more, the measured difference was typically a third of that, so a ranking of metals is the calculation's, and may not hold in real contacts. The 25 electron barriers that were calculated at 0.6 eV or less, with 1.5 eV or more for holes, were 0.5 eV too low on average. About a fifth of the library was added after this comparison: most of its magnets, ordered alloys and semimetals, every crystal of over 24 atoms, and those with Pr, Nd or a noble gas. Eleven electron barriers with those metals, seven of them Cr's, were then 0.77 eV off, or 0.43 without Cr on BN, which was 2.2 eV too low. Three more were stopped unfinished.", "properties": {"electron barrier": {"bar": "missed, with an error in a change of substrate of 0.63 eV, against a bar of 0.40 and 1.31 for predicting no change", "least_change_taken_as_resolved": "0.65 eV"}, "hole barrier": {"bar": "missed, with an error in a change of substrate of 0.80 eV, against a bar of 0.40 and 1.71 for predicting no change", "least_change_taken_as_resolved": "0.8 eV"}}, "failed": {"a barrier's change between two metals on one substrate": "an error of 0.44 eV, against a bar of 0.40 and 0.38 for predicting no change", "work of separation": "an error in a change of 1.04 J/m², against a bar of 0.45 and 0.54 for predicting no change"}}, "known_limit": "Against measurements of liquid metals on crystals with a gap, this method's works of separation did worse than predicting no change. They are those of ideal, clean faces, and can be many times the measured ones, above all on diamond, SiC and nitrides. Our DFT code often warns that a k-mesh, which is shifted off Γ, lacks the crystal's symmetry. For 107 bulk crystals with that warning, the HSE06 gaps were within 0.1 eV of VASP's. Its effect on the slabs is untested.", "warnings": ["Nothing tests how far the two crystals would react in time, or whether this interface could be grown. Other faces, endings or oxygen contents can give very different values."], "caution": "Some of these results are doubtful; see the notes after them.", "substrate": {"formula": "ZnS", "space_group": "F-43m", "lattice_lengths_A": [5.37, 5.37, 5.37], "face": "(111)A", "cells_in_the_ending": 4, "outer_planes_before_relaxing": "Zn₃, S₄ at 0.8 Å", "on_the_relaxed_bare_face": "each element's outermost atom lies at a depth of 0.0 Å for Zn and 0.1 Å for S", "hse06_gap_eV": 3.4, "r2scan_rvv10_gap_without_spin_orbit_coupling_eV": 2.7, "spin_orbit_coupling_included": true, "bare_ionisation_energy_eV": 5.96, "bare_electron_affinity_eV": 2.56}, "film": {"formula": "TiTe2", "space_group": "P-3m1", "lattice_lengths_A": [3.782, 3.782, 6.66], "face": "(0001)", "cells_in_the_ending": 1, "outer_planes_before_relaxing": "Te, Ti at 1.7 Å", "on_the_relaxed_bare_face": "each element's outermost atom lies at a depth of 0.0 Å for Te and 1.7 Å for Ti", "note": "The lattice lengths are the unstrained crystal's, and the bare levels the strained film's.", "bare_work_function_eV": 5.04}, "fit": "4 cells of TiTe₂(0001) on 4 of ZnS(111)A, with [2-1-10] along [10-1], in 50.0 Å² and 88 atoms; the film is strained by +0.4% and +0.4% in the plane and −0.2% along its normal", "values": {"electron_barrier_eV": 2.85, "hole_barrier_eV": 0.56, "work_of_separation_J_per_m2": 0.44, "shortest_distance_across_A": 2.96, "interface_dipole_eV": -0.37}, "standard_errors": {}, "definitions": {"electron_barrier_eV": "The substrate's conduction edge less the Fermi level.", "hole_barrier_eV": "The Fermi level less the substrate's valence edge.", "work_of_separation_J_per_m2": "The energy to part the interface into two relaxed slabs, with the film still strained.", "shortest_distance_across_A": "The shortest distance between an atom of the substrate and one of the film.", "interface_dipole_eV": "How far joining raises the film's levels against the substrate's, from where a common vacuum level puts them."}, "search": ["the learned potential PET-MAD, with D3's dispersion, relaxed 32 placings of 2 pairs of endings, and has a work of separation of 0.55 J/m² for this one", "ZnS(111)A is made neutral by a partly filled outer plane, and ends, before relaxing and in 4 cells of its face, in Zn₃, S₄ at 0.8 Å", "TiTe₂ ends, before relaxing and in one cell of its face, in Te, Ti at 1.7 Å"], "other_endings": ["in the same DFT with ZnS ending in S, Zn₄ at 2.3 Å, which ranks 0.54 J/m² behind: electron barrier 1.43 eV, hole barrier 1.97 eV, dipole +0.08 eV and work of separation 0.09 J/m², with a bare ionisation energy of 6.93 eV for ZnS and Te–S nearest across (its joined cell's furthest atom, of S, moved 1.76 Å; less sure, for a rearranged joined cell and a rearranged bare slab)"], "bonding": "shortest distance across 2.96 Å (Te–Zn, the film's atom first); contacts within 1.17 times their covalent radii and 0.7 Å of both atoms' shortest: Te–Zn 6.0 per nm² at 2.96 Å", "structure": {"cell_A": [[7.595, 0.0, 0.0], [-3.798, 6.577, 0.0], [0.0, 0.0, 50.4]], "symbols": "Zn S S S S Zn Zn Zn Zn S S S S Zn Zn Zn Zn S S S S Zn Zn Zn Zn S S S S Zn Zn Zn Zn S S S S Zn Zn Zn Zn S S S S Zn Zn Zn Zn S S S S Zn Zn Zn Zn S S S S Zn Zn Zn Te Ti Te Te Ti Te Te Ti Te Te Ti Te Te Ti Te Te Ti Te Te Ti Te Te Ti Te", "substrate_atoms": 64, "positions_from_the_learned_potential_A": [[-0.0, 6.57, 7.35], [0.0, 4.47, 8.18], [1.97, 1.06, 8.17], [3.8, 4.39, 8.09], [5.62, 1.06, 8.16], [2.04, 5.41, 9.07], [3.8, 2.35, 9.07], [-2.04, 5.41, 9.07], [-0.0, 2.19, 8.75], [1.91, 5.48, 11.37], [3.8, 2.2, 11.36], [-1.9, 5.48, 11.37], [-0.0, 2.19, 11.16], [0.0, 0.03, 12.08], [-1.87, 3.27, 12.08], [3.8, 0.0, 12.09], [1.87, 3.28, 12.08], [-0.0, 0.0, 14.4], [-1.9, 3.29, 14.4], [3.8, 0.0, 14.4], [1.9, 3.29, 14.4], [1.9, 1.1, 15.18], [-0.0, 4.38, 15.18], [5.7, 1.1, 15.18], [3.8, 4.38, 15.18], [1.9, 1.1, 17.51], [-0.0, 4.38, 17.51], [5.7, 1.1, 17.51], [3.8, 4.38, 17.51], [3.8, 2.19, 18.28], [1.9, 5.48, 18.28], [-0.0, 2.19, 18.28], [-1.9, 5.48, 18.28], [3.8, 2.19, 20.61], [1.9, 5.48, 20.61], [-0.0, 2.19, 20.61], [-1.9, 5.48, 20.61], [-1.9, 3.29, 21.38], [-0.0, 0.0, 21.38], [1.9, 3.29, 21.38], [3.8, 0.0, 21.38], [-1.9, 3.29, 23.71], [-0.0, 0.0, 23.71], [1.9, 3.29, 23.71], [3.8, 0.0, 23.71], [-0.0, 4.38, 24.48], [1.9, 1.1, 24.48], [3.8, 4.38, 24.48], [5.7, 1.1, 24.48], [-0.0, 4.38, 26.8], [1.89, 1.09, 26.79], [3.8, 4.39, 26.79], [5.7, 1.09, 26.79], [1.91, 5.48, 27.63], [3.8, 2.19, 27.53], [-1.91, 5.48, 27.62], [0.0, 2.18, 27.63], [2.03, 5.55, 29.92], [3.8, 2.19, 29.87], [-2.03, 5.55, 29.92], [-0.0, 2.04, 29.92], [-1.8, 3.34, 30.26], [0.0, 6.45, 30.26], [1.8, 3.34, 30.26], [-1.89, 5.49, 43.05], [1.91, 1.09, 41.34], [3.81, 0.01, 39.64], [-1.89, 5.48, 36.51], [1.88, 1.08, 34.8], [3.8, 0.0, 33.13], [1.91, 5.49, 43.05], [5.7, 1.09, 41.34], [0.01, 0.01, 39.64], [1.9, 5.48, 36.51], [5.74, 1.07, 34.8], [0.0, 0.0, 33.08], [0.01, 2.2, 43.05], [0.01, 4.38, 41.34], [1.91, 3.3, 39.64], [0.01, 2.2, 36.51], [-0.0, 4.39, 34.81], [1.9, 3.29, 33.13], [3.81, 2.2, 43.05], [3.8, 4.38, 41.34], [-1.89, 3.3, 39.64], [3.8, 2.2, 36.47], [3.8, 4.42, 34.8], [-1.89, 3.29, 33.13]], "relaxed_positions_A": [[-0.0, 6.57, 7.35], [0.0, 4.47, 8.18], [1.97, 1.06, 8.17], [3.8, 4.39, 8.09], [5.62, 1.06, 8.16], [2.04, 5.41, 9.07], [3.8, 2.35, 9.07], [-2.04, 5.41, 9.07], [-0.0, 2.19, 8.75], [1.91, 5.48, 11.37], [3.8, 2.2, 11.36], [-1.9, 5.48, 11.37], [-0.0, 2.19, 11.16], [0.0, 0.03, 12.08], [-1.87, 3.27, 12.08], [3.8, 0.0, 12.09], [1.87, 3.28, 12.08], [0.0, 0.0, 14.4], [-1.9, 3.29, 14.4], [3.8, 0.0, 14.4], [1.9, 3.29, 14.4], [1.9, 1.1, 15.18], [0.0, 4.38, 15.18], [5.7, 1.1, 15.18], [3.8, 4.38, 15.18], [1.9, 1.1, 17.51], [0.0, 4.38, 17.51], [5.7, 1.1, 17.51], [3.8, 4.38, 17.51], [3.8, 2.19, 18.28], [1.9, 5.48, 18.28], [0.0, 2.19, 18.28], [-1.9, 5.48, 18.28], [3.8, 2.19, 20.61], [1.9, 5.48, 20.61], [0.0, 2.19, 20.61], [-1.9, 5.48, 20.61], [-1.9, 3.29, 21.38], [0.0, 0.0, 21.38], [1.9, 3.29, 21.38], [3.8, 0.0, 21.38], [-1.9, 3.29, 23.71], [0.0, 0.0, 23.71], [1.9, 3.29, 23.71], [3.8, 0.0, 23.71], [0.0, 4.38, 24.48], [1.9, 1.1, 24.48], [3.8, 4.38, 24.48], [5.7, 1.1, 24.48], [-0.0, 4.39, 26.82], [1.89, 1.09, 26.8], [3.8, 4.39, 26.8], [5.7, 1.09, 26.8], [1.91, 5.49, 27.62], [3.8, 2.19, 27.52], [-1.91, 5.49, 27.62], [-0.0, 2.18, 27.62], [2.04, 5.56, 29.94], [3.8, 2.19, 29.88], [-2.04, 5.56, 29.94], [-0.0, 2.04, 29.94], [-1.79, 3.35, 30.2], [-0.0, 6.46, 30.2], [1.79, 3.35, 30.2], [-1.88, 5.47, 43.19], [1.92, 1.08, 41.48], [3.82, -0.01, 39.78], [-1.89, 5.48, 36.53], [1.88, 1.08, 34.83], [3.8, 0.0, 33.15], [1.92, 5.47, 43.19], [5.71, 1.08, 41.48], [0.02, -0.01, 39.78], [1.9, 5.48, 36.53], [5.74, 1.08, 34.83], [0.0, 0.0, 33.1], [0.02, 2.18, 43.19], [0.02, 4.37, 41.48], [1.92, 3.28, 39.78], [0.01, 2.2, 36.53], [0.0, 4.39, 34.84], [1.9, 3.29, 33.15], [3.82, 2.18, 43.19], [3.82, 4.37, 41.48], [-1.88, 3.28, 39.78], [3.8, 2.19, 36.5], [3.8, 4.42, 34.83], [-1.9, 3.29, 33.15]], "largest_force_eV_per_A": 0.012}, "notes_on_the_results": {"warnings": ["ZnS's bare levels, and so the dipole, are those of its partly filled plane, and may be far from a real surface's. So may the line-up, where the crystals hardly bond."]}, "run_times": ["structure search with the learned potential PET-MAD and D3 (88 atoms): 179 s on 16 vCPUs (AMD EPYC).", "r²SCAN+rVV10 potentials and edges of a bulk crystal in our DFT code (2 atoms): 4 s on 16 vCPUs (AMD EPYC).", "HSE06 band edges of a bulk crystal in our DFT code (2 atoms): 9 s on 16 vCPUs (Intel Xeon).", "r²SCAN+rVV10 relaxation of a slab in our DFT code, 5 runs (24 to 88 atoms): 64 to 590 s each on 16 vCPUs (Intel Xeon).", "r²SCAN+rVV10 single point of a slab in our DFT code, 5 runs (24 to 88 atoms): 52 to 326 s each on 16 vCPUs (AMD EPYC, Intel Xeon)."]}